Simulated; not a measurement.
{"formula": "Ca5Sn2N6", "space_group": "C2/m", "property": "effective masses", "method": {"name": "r²SCAN without spin–orbit coupling or phonons, as the bare bands' conductivity masses, averaged over each edge's carriers at 300 K", "program": "The DFT code and BoltzTraP2 26.3.1", "known_error": "We have no test on bands as narrow as its holes', whose masses depend strongly on the functional, and whose real carriers often hop as small polarons, while in our tests the electrons' masses of 12 semiconductors were 8% off HSE06's."}, "notes": ["A carrier's mass is the harmonic mean over directions.", "The distance to the next band is the least at one k-point, among the states within 0.1 eV of the edge.", "The remaining notes are on the crystal's structure and ground state.", "The gap in r²SCAN is typically 20 to 30% too narrow, by our tests."], "caution": "The crystal's structure or ground state is in some doubt; see the notes after the results.", "structure": {"cell": {"a": 6.545, "b": 10.809, "c": 12.191, "beta": 93.76}, "sites": [["Ca", "4g", 0, 0.2343, 0], ["Ca", "4h", 0, 0.2546, 0.5], ["Ca", "4i", 0.0747, 0, 0.7188], ["Ca", "8j", 0.0434, 0.3266, 0.7579], ["Sn", "4i", 0.2938, 0, 0.4392], ["Sn", "4i", 0.3056, 0, 0.9366], ["N", "4i", 0.3784, 0, 0.1056], ["N", "4i", 0.3921, 0, 0.6085], ["N", "8j", 0.1756, 0.1578, 0.3689], ["N", "8j", 0.2113, 0.1627, 0.8634]], "relaxed_in": "r²SCAN", "starting_structure": "a guess, made by putting other elements into another crystal's structure, and relaxing or resizing it with learned potentials"}, "values": {"electron_mass_mₑ": 0.32, "electron_masses_by_direction_mₑ": {"at 4° from [101]": 0.28, "along b": 0.31, "at 21° from a": 0.38}, "electron_density_of_states_mass_mₑ": 0.31, "effective_density_of_conduction_states_at_300_K_per_cm3": 4.3e+18, "conduction_bottom_at": "Γ", "distance_to_the_next_conduction_band_eV": 0.99, "hole_mass_mₑ": 3.3, "hole_masses_by_direction_mₑ": {"at 2° from a": 1.4, "along b": 8.7, "at 2° from the normal to the ab plane": 19}, "hole_density_of_states_mass_mₑ": 5.0, "effective_density_of_valence_states_at_300_K_per_cm3": 2.8e+20, "valence_top_at": "Γ", "distance_to_the_next_valence_band_eV": 0.03}, "ground_state": {"method": "r²SCAN", "program": "dft", "energy_above_hull_meV_per_atom": 98, "magnetic_order": "none"}, "notes_on_the_results": {"notes": ["The remaining notes are on the crystal's structure and ground state.", "Learned potentials relaxed some other structures of this formula and put them higher, and DFT didn't calculate them, so one may still be lower."]}, "run_times": {"this_property": ["r²SCAN single point with band energies, 6 runs (26 atoms, 24 k-points): from 14 s (bands at 44 k-points) to 43 s (bands at 249 k-points) on 16 vCPUs (AMD EPYC), summing to 2.6 min.", "BoltzTraP2, band interpolation and Boltzmann transport (26 atoms, 7 bands, 531 irreducible k-points): 22 s on 4 vCPUs (AMD EPYC).", "Together these used 43 vCPU-minutes."]}}